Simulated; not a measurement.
{"reaction": "Ni(CH2CHCH2)Cp + CH3SH → Ni(CH3S)Cp + CH3CHCH2", "what": "Protolysis in the gas: the CH3S of CH3SH takes the place of CH2CHCH2 on Ni, and that leaves with its H.", "abbreviations": {"Cp": "cyclopentadienyl, C5H5", "CH2CHCH2": "allyl"}, "about": "One reaction of two uncharged molecules in the gas. The first is a precursor for atomic layer or chemical vapour deposition, a fragment of one or the product of its earlier exchanges, and the other a co-reactant, etchant, by-product or radical that it may meet. Such reactions run where doses overlap, and are only analogues of those on a surface. The reaction was listed by rule, so the same pair may react faster in another way, and its molecules may never have been made. Each is taken as a monomer, though some, such as BH3 and many of Al's, dimerise. Formulas show which atoms are joined, and no multiple bonds.", "method": {"program": "PySCF 2.15.1, in Gaussian basis sets with density fitting. Elements beyond Kr have scalar-relativistic core potentials, and lighter ones no relativity.", "search": "The learned potential OrbMol-v2 searched each molecule's shapes, conformers and spins. It sought the path from random guesses with the bonds half made, and by drawing the free molecules together, and followed each saddle down on both sides. Isomers of one complex are taken to interconvert freely.", "structures": "The lowest few forms of each molecule and the lowest path's saddles were relaxed in ωB97X-D3(BJ), in def2-TZVP with def2-SVP on C and H. So were that path's intermediates, and the reactants' complex and the deepest one where the potential binds them by over 34 kJ/mol, in one whole spin. That functional also gave the harmonic vibrations (by finite differences), the dipoles, the Mayer bond orders and the Hirshfeld charges, whose free atoms are spherical, spin-restricted Hartree–Fock ones.", "energies": "Single points on those structures in def2-TZVPD, with no counterpoise correction. ωB97M-V is the main method, and each molecule has the spin that is lowest in it. Open shells are unrestricted, and so is a singlet saddle, pair's complex or molecule with a partly filled d shell, where ωB97X-D3(BJ) finds that lower. Those states were tested for stability only in that functional, from which the others start. The d⁰ molecules of Cr, Ru and Os were tested too, unless a doubt says otherwise, but are taken as open shells only where all four functionals prefer that by 8 kJ/mol or more, since exact exchange favours it. Other singlet molecules are restricted and untested. r²SCAN has no exact exchange, and usually puts barriers too low. Spin–orbit coupling is left out, but for the levels of free O, OH and halogen atoms, which are from separate first-order PBE0 runs in our DFT code.", "thermal_terms": "Ideal gases at 1 bar, of rigid rotors with unscaled harmonic vibrations, each in one conformer. The entropy of modes under about 100 cm⁻¹ is damped by Grimme's formula. All the methods share these terms.", "rates": "Transition-state theory from the free reactants over each saddle, with Eckart's tunnelling. That is in series with their meeting, as hard spheres 5 Å across, and with the products' parting, by detailed balance with such a meeting (or for a single product, with its falling apart at kT/h). They're forward rates, in the limit of high pressure, with any complex in a steady state. An error of 10 kJ/mol changes one eightfold at 300 °C. The shared entropies' error can be tenfold too, and isn't in the spread."}, "known_errors": ["Against measurements on small molecules, ωB97M-V missed three of our five marks. Its reaction enthalpies are off by 7 kJ/mol on average (8%) in 27 cases with no transition metal, which passed, and by 20 (24%) in 14 with one, which missed. Its 16 rates of abstraction are off threefold on average, which passed. Its 12 other rates are off twentyfold, and their changes between like cases by 106%, which missed. The worst are its only two of transition metals: Ti(NMe2)4 with NH3 is ten million times too slow, for no known reason, and Fe(CO)4 with H2, which changes spin, 20,000 times too fast. Its 20 activation energies are off by 7 kJ/mol (42%), which missed. In that order CCSD(T), which lacks that Ti case, is off by 6%, 16%, elevenfold, eightfold and 21%. Four more cases have no calculated rate. Nearly all the rates are of silanes and germanes, and none is of Mo, W, Ru, Rh or Ir, nor of an exchange between centres, a silylation, an addition to an oxo or a transfer of O.", "In 47 random cases with a rate, most of them small, a separate search from other random starts gave one over ten times higher in 1 (2%), by 300,000 times, and over ten times lower in 2.", "DFT refines only the potential's lowest saddle for a stage, unless that fails. "], "molecules": {"Ni(CH2CHCH2)Cp": {"spin": "singlet", "reacting_bonds": ["Ni–C 1.94 Å, order 0.55; summed over that group's 3 donor atoms, 1.96"], "charges_e": ["Ni +0.10"], "dipole_D": 0.98, "symmetry_number": 1}, "CH3SH": {"spin": "singlet", "reacting_bonds": ["H–S 1.34 Å, order 0.98"], "dipole_D": 1.59, "symmetry_number": 1}, "Ni(CH3S)Cp": {"spin": "triplet", "other_spins_over_it_kJ_mol": {"singlet, as one determinant that mixes spins (⟨S²⟩ is 0.99 in ωB97M-V), so the pure spin's gap can be twice this": {"ωB97M-V": 41.2, "PW6B95-D3(BJ)": 36.4, "PBE0-D3(BJ)": 36.9, "r²SCAN-D4": 29.0}}, "reacting_bonds": ["Ni–S 2.13 Å, order 1.15"], "charges_e": ["Ni +0.22"], "dipole_D": 2.46, "symmetry_number": 1}, "CH3CHCH2": {"spin": "singlet", "reacting_bonds": ["H–C 1.10 Å, order 0.96"], "dipole_D": 0.39, "symmetry_number": 1}}, "reaction_enthalpy_at_298_K_kJ_mol": {"ωB97M-V": -14.4, "PW6B95-D3(BJ)": -20.1, "PBE0-D3(BJ)": -21.4, "r²SCAN-D4": 12.0, "range": "33.4 kJ/mol, 197% of their mean size", "signs": "differ"}, "of_which_zero_point_kJ_mol": 3.4, "reaction_entropy_at_298_K_J_mol_K": 43.1, "ωB97M-V_reaction_free_energy_at_1_bar_kJ_mol": {"100 °C": -30.0, "200 °C": -33.5, "300 °C": -36.9, "400 °C": -40.1}, "paths": [{"whole_spin": "singlet", "tries": 200, "path": "The lowest found. A lower one may exist.", "stages": [{"saddle_between": "the reactants' complex and the products' complex, by descents on the potential, whose saddle is like this one", "imaginary_mode_cm-1": "1225i", "enthalpy_over_the_free_reactants_at_298_K_kJ_mol": {"ωB97M-V": 50.5, "PW6B95-D3(BJ)": 44.8, "PBE0-D3(BJ)": 26.1, "r²SCAN-D4": 24.4, "range": "26.1 kJ/mol, 72% of their mean size", "signs": "agree"}, "of_which_zero_point_kJ_mol": -3.3, "entropy_at_298_K_J_mol_K": -171.2, "parting": ["Ni–C 2.03 Å, order 0.67; summed over that group's 3 donor atoms, 0.87", "H–S 1.59 Å, order 0.52"], "forming": ["Ni–S 2.16 Å, order 0.75", "H–C 1.44 Å, order 0.43"], "charge_on_the_first_reactants_atoms_e": -0.06, "structure_Å": "Ni 0.00 0.00 0.00; C -3.10 -0.87 1.35; H -3.27 -1.91 1.07; H -3.98 -0.31 1.67; C -1.85 -0.53 1.88; H -1.77 0.40 2.46; C -0.63 -1.17 1.54; H -0.71 -2.19 1.16; H 0.19 -1.04 2.26; C 2.10 -0.17 0.31; H 2.57 -1.00 0.84; C 1.87 -0.10 -1.07; H 2.11 -0.85 -1.82; C 1.15 1.12 -1.30; H 0.80 1.47 -2.27; C 1.09 1.88 -0.08; H 0.65 2.86 0.05; C 1.62 1.05 0.93; H 1.67 1.28 1.99; C -2.39 1.61 -1.15; H -1.66 2.28 -1.61; H -3.34 1.68 -1.69; H -2.55 1.91 -0.10; S -1.78 -0.09 -1.22; H -2.70 -0.50 0.01"}], "lowest_complexes_found": [{"what": "the products' complex", "enthalpy_over_the_free_reactants_at_298_K_kJ_mol": {"ωB97M-V": -54.0, "PW6B95-D3(BJ)": -53.8, "PBE0-D3(BJ)": -61.0, "r²SCAN-D4": -66.4, "range": "12.6 kJ/mol, 21% of their mean size", "signs": "agree"}, "entropy_at_298_K_J_mol_K": -164.3, "parting": ["Ni–C 2.03 Å, order 0.62; summed over that group's 3 donor atoms, 1.19", "H–S 2.82 Å, order 0.00"], "forming": ["Ni–S 2.18 Å, order 0.94", "H–C 1.10 Å, order 0.95"], "charge_on_the_first_reactants_atoms_e": 0.16}]}, {"whole_spin": "triplet", "tries": 160, "path": "The lowest that one search found. A lower one may exist.", "another_search": "Those tries were in two searches, and the other's path is 1.6 powers of ten slower at 300 °C in ωB97M-V.", "stages": [{"saddle_between": "the reactants' complex and the products' complex, by descents on the potential, whose saddle is like this one", "imaginary_mode_cm-1": "979i", "enthalpy_over_the_free_reactants_at_298_K_kJ_mol": {"ωB97M-V": 64.6, "PW6B95-D3(BJ)": 57.6, "PBE0-D3(BJ)": 36.4, "r²SCAN-D4": 65.4, "range": "29.0 kJ/mol, 52% of their mean size", "signs": "agree"}, "of_which_zero_point_kJ_mol": -7.8, "entropy_at_298_K_J_mol_K": -137.5, "parting": ["Ni–C 2.11 Å, order 0.64; summed over that group's 3 donor atoms, 0.79", "H–S 1.56 Å, order 0.57"], "forming": ["Ni–S 2.33 Å, order 0.63", "H–C 1.52 Å, order 0.38"], "charge_on_the_first_reactants_atoms_e": -0.03, "spin_on_them": 1.86, "structure_Å": "Ni 0.00 0.00 0.00; C 0.64 -1.05 -1.71; H 0.81 -0.24 -2.43; H 1.57 -1.50 -1.32; C -0.40 -1.96 -2.02; H -1.21 -1.57 -2.66; C -0.61 -3.21 -1.43; H -1.45 -3.83 -1.77; H 0.25 -3.74 -1.02; C -0.46 1.59 1.49; H -0.94 1.36 2.43; C 0.94 1.56 1.24; H 1.72 1.34 1.97; C 1.15 1.89 -0.14; H 2.11 1.95 -0.64; C -0.12 2.10 -0.73; H -0.30 2.34 -1.78; C -1.12 1.89 0.26; H -2.19 1.97 0.12; C 0.55 -2.48 1.88; H 1.08 -1.74 2.48; H 1.21 -2.82 1.07; H 0.29 -3.34 2.52; S -0.96 -1.75 1.20; H -0.99 -2.59 -0.10"}]}], "rates": {"whole_spin": "triplet", "°C": [100, 200, 300, 400], "log10_rate_constant_cm3_per_molecule_and_s": {"ωB97M-V": [-22.5, -20.5, -19.3, -18.3], "PW6B95-D3(BJ)": [-21.5, -19.8, -18.6, -17.8], "PBE0-D3(BJ)": [-18.5, -17.4, -16.7, -16.1], "r²SCAN-D4": [-22.6, -20.6, -19.3, -18.4], "range": [4.1, 3.2, 2.6, 2.3]}, "ωB97M-V_log10_chance_per_collision": [-13.0, -11.2, -9.9, -9.0], "ωB97M-V_limited_at_300_°C_by": "a saddle", "ωB97M-V_tunnelling_factor_at_the_highest_saddle": [2.0, 1.5, 1.3, 1.2]}, "doubts": ["Some of these results are doubtful; see the notes after them."], "notes_on_the_results": {"doubts": ["CCSD(T) is unsure for Ni(CH2CHCH2)Cp, whose T1 diagnostic is 0.048.", "The rate is the triplet path's, which the reactants in their lowest spins can reach only by a change of spin. That crossing wasn't calculated, and can make it far slower."]}, "run_times": ["search over shapes, conformers and spins, with the learned potential OrbMol-v2, 4 runs (6 to 19 atoms): 18 to 191 s each on 4 vCPUs (AMD EPYC, Intel Xeon).", "ωB97X-D3(BJ) relaxations and vibrations, and single points in four functionals, in PySCF, 2 runs (16 to 19 atoms): 1,217 to 2,360 s each on 8 vCPUs (AMD EPYC, Intel Xeon).", "ωB97X-D3(BJ) relaxations and vibrations, and single points in four functionals, in PySCF, 2 runs (6 to 9 atoms): 39 to 117 s each on 4 vCPUs (AMD EPYC).", "search for a reaction's path, with the learned potential OrbMol-v2, 4 runs (25 atoms): 883 to 1,507 s each on 16 vCPUs (AMD EPYC).", "ωB97X-D3(BJ) saddle search and vibrations, and single points in four functionals, in PySCF, 3 runs (25 atoms): 3,455 to 7,634 s each on 8 vCPUs (AMD EPYC).", "ωB97X-D3(BJ) relaxation of a complex, its vibrations, and single points in four functionals, in PySCF (25 atoms): 4,605 s on 8 vCPUs (AMD EPYC).", "CCSD(T) in a triple-zeta basis, and MP2 in that and a quadruple-zeta one, in PySCF (19 atoms): 6,221 s on 32 vCPUs (AMD EPYC).", "CCSD(T) in a triple-zeta basis, and MP2 in that and a quadruple-zeta one, in PySCF, 2 runs (6 to 9 atoms): 28 to 78 s each on 4 vCPUs (AMD EPYC, Intel Xeon).", "CCSD(T) in PySCF, with no result as it passed its time limit: 24,004 s on 32 vCPUs (AMD EPYC).", "CCSD(T) in PySCF, with no result as it passed its time limit: 24,004 s on 60 vCPUs (Intel Xeon)."]}